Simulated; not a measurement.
{"reaction": "RuCp2 + CH3C(O)OH → Ru(CH3C(O)O)Cp + CpH", "what": "Protolysis in the gas: the CH3C(O)O of CH3C(O)OH takes the place of Cp on Ru, and that leaves with its H.", "abbreviations": {"CpH": "cyclopentadiene, C5H6", "Cp": "cyclopentadienyl, C5H5", "CH3C(O)O": "acetate"}, "about": "One reaction of two uncharged molecules in the gas. The first is a precursor for atomic layer or chemical vapour deposition, a fragment of one or the product of its earlier exchanges, and the other a co-reactant, etchant, by-product or radical that it may meet. Such reactions run where doses overlap, and are only analogues of those on a surface. The reaction was listed by rule, so the same pair may react faster in another way, and its molecules may never have been made. Each is taken as a monomer, though some, such as BH3 and many of Al's, dimerise. Formulas show which atoms are joined, and no multiple bonds.", "method": {"program": "PySCF 2.15.1, in Gaussian basis sets with density fitting. Elements beyond Kr have scalar-relativistic core potentials, and lighter ones no relativity.", "search": "The learned potential OrbMol-v2 searched each molecule's shapes, conformers and spins. It sought the path from random guesses with the bonds half made, and by drawing the free molecules together, and followed each saddle down on both sides. Isomers of one complex are taken to interconvert freely.", "structures": "The lowest few forms of each molecule and the lowest path's saddles were relaxed in ωB97X-D3(BJ), in def2-TZVP with def2-SVP on C and H. So were that path's intermediates, and the reactants' complex and the deepest one where the potential binds them by over 34 kJ/mol, in one whole spin. That functional also gave the harmonic vibrations (by finite differences), the dipoles, the Mayer bond orders and the Hirshfeld charges, whose free atoms are spherical, spin-restricted Hartree–Fock ones.", "energies": "Single points on those structures in def2-TZVPD, with no counterpoise correction. ωB97M-V is the main method, and each molecule has the spin that is lowest in it. Open shells are unrestricted, and so is a singlet saddle, pair's complex or molecule with a partly filled d shell, where ωB97X-D3(BJ) finds that lower. Those states were tested for stability only in that functional, from which the others start. The d⁰ molecules of Cr, Ru and Os were tested too, unless a doubt says otherwise, but are taken as open shells only where all four functionals prefer that by 8 kJ/mol or more, since exact exchange favours it. Other singlet molecules are restricted and untested. r²SCAN has no exact exchange, and usually puts barriers too low. Spin–orbit coupling is left out, but for the levels of free O, OH and halogen atoms, which are from separate first-order PBE0 runs in our DFT code.", "thermal_terms": "Ideal gases at 1 bar, of rigid rotors with unscaled harmonic vibrations, each in one conformer. The entropy of modes under about 100 cm⁻¹ is damped by Grimme's formula. All the methods share these terms.", "rates": "Transition-state theory from the free reactants over each saddle, with Eckart's tunnelling. That is in series with their meeting, as hard spheres 5 Å across, and with the products' parting, by detailed balance with such a meeting (or for a single product, with its falling apart at kT/h). They're forward rates, in the limit of high pressure, with any complex in a steady state. An error of 10 kJ/mol changes one eightfold at 300 °C. The shared entropies' error can be tenfold too, and isn't in the spread."}, "known_errors": ["Against measurements on small molecules, ωB97M-V missed three of our five marks. Its reaction enthalpies are off by 7 kJ/mol on average (8%) in 27 cases with no transition metal, which passed, and by 20 (24%) in 14 with one, which missed. Its 16 rates of abstraction are off threefold on average, which passed. Its 12 other rates are off twentyfold, and their changes between like cases by 106%, which missed. The worst are its only two of transition metals: Ti(NMe2)4 with NH3 is ten million times too slow, for no known reason, and Fe(CO)4 with H2, which changes spin, 20,000 times too fast. Its 20 activation energies are off by 7 kJ/mol (42%), which missed. In that order CCSD(T), which lacks that Ti case, is off by 6%, 16%, elevenfold, eightfold and 21%. Four more cases have no calculated rate. Nearly all the rates are of silanes and germanes, and none is of Mo, W, Ru, Rh or Ir, nor of an exchange between centres, a silylation, an addition to an oxo or a transfer of O.", "In 47 random cases with a rate, most of them small, a separate search from other random starts gave one over ten times higher in 1 (2%), by 300,000 times, and over ten times lower in 2.", "DFT refines only the potential's lowest saddle for a stage, unless that fails. "], "molecules": {"RuCp2": {"spin": "singlet", "reacting_bonds": ["Ru–C 2.17 Å, order 0.49; summed over that group's 5 donor atoms, 2.44"], "charges_e": ["Ru +0.30"], "dipole_D": 0.0, "symmetry_number": 10}, "CH3C(O)OH": {"spin": "singlet", "reacting_bonds": ["H–O 0.97 Å, order 0.95"], "dipole_D": 1.77, "symmetry_number": 1}, "Ru(CH3C(O)O)Cp": {"spin": "singlet", "reacting_bonds": ["Ru–O 2.14 Å, order 0.40; summed over that group's 2 donor atoms, 0.80"], "charges_e": ["Ru +0.37"], "dipole_D": 0.62, "symmetry_number": 1}, "CpH": {"spin": "singlet", "reacting_bonds": ["H–C 1.11 Å, order 0.92"], "dipole_D": 0.49, "symmetry_number": 2}}, "reaction_enthalpy_at_298_K_kJ_mol": {"ωB97M-V": 190.9, "PW6B95-D3(BJ)": 196.5, "PBE0-D3(BJ)": 199.3, "r²SCAN-D4": 184.3, "range": "15.0 kJ/mol, 8% of their mean size", "signs": "agree"}, "of_which_zero_point_kJ_mol": -7.5, "ωB97M-V_reaction_free_energy_at_1_bar_kJ_mol": {"100 °C": 171.7, "200 °C": 167.4, "300 °C": 163.3, "400 °C": 159.4}, "paths": [{"whole_spin": "singlet", "tries": 160, "path": "The lowest found. A lower one may exist.", "stages": [{"saddle_between": "the reactants' complex and the products' complex, by descents on the potential, whose saddle is like this one", "imaginary_mode_cm-1": "361i", "enthalpy_over_the_free_reactants_at_298_K_kJ_mol": {"ωB97M-V": 201.8, "PW6B95-D3(BJ)": 194.7, "PBE0-D3(BJ)": 196.0, "r²SCAN-D4": 177.0, "range": "24.8 kJ/mol, 13% of their mean size", "signs": "agree"}, "of_which_zero_point_kJ_mol": -5.3, "entropy_at_298_K_J_mol_K": -145.6, "parting": ["Ru–C 2.19 Å, order 0.47; summed over that group's 5 donor atoms, 2.12", "H–O 1.80 Å, order 0.08"], "forming": ["Ru–O 2.91 Å, order 0.10; summed over that group's 2 donor atoms, 0.15", "H–C 1.15 Å, order 0.79"], "charge_on_the_first_reactants_atoms_e": 0.54, "structure_Å": "Ru 0.00 0.00 0.00; C -1.55 -1.09 -0.95; H -1.81 -2.12 -0.70; C -2.15 0.09 -0.39; H -2.92 0.12 0.39; C -1.53 1.21 -0.99; H -1.67 2.25 -0.72; C -0.56 0.74 -1.96; H 0.12 1.37 -2.53; C -0.60 -0.67 -1.95; H 0.02 -1.33 -2.55; C 0.55 -0.21 2.12; H -0.09 0.10 2.95; C 1.67 0.62 1.56; H 2.43 1.01 2.26; C 2.15 -0.23 0.43; H 2.90 0.10 -0.30; C 1.54 -1.49 0.47; H 1.74 -2.33 -0.19; C 0.55 -1.48 1.53; H -0.11 -2.31 1.78; C 1.87 4.56 -1.04; H 0.97 5.07 -1.42; H 2.13 5.04 -0.08; H 2.69 4.68 -1.75; C 1.54 3.08 -0.80; O 2.22 2.21 -1.38; O 0.58 2.85 0.00; H 1.23 1.58 1.09"}], "lowest_complexes_found": [{"what": "the products' complex", "enthalpy_over_the_free_reactants_at_298_K_kJ_mol": {"ωB97M-V": 92.5, "PW6B95-D3(BJ)": 101.6, "PBE0-D3(BJ)": 96.2, "r²SCAN-D4": 68.8, "range": "32.8 kJ/mol, 37% of their mean size", "signs": "agree"}, "entropy_at_298_K_J_mol_K": -153.7, "parting": ["Ru–C 2.17 Å, order 0.62; summed over that group's 5 donor atoms, 1.27", "H–O 4.87 Å, order 0.00"], "forming": ["Ru–O 2.15 Å, order 0.44; summed over that group's 2 donor atoms, 0.88", "H–C 1.11 Å, order 0.92"], "charge_on_the_first_reactants_atoms_e": 0.24}]}], "rates": {"°C": [100, 200, 300, 400], "log10_rate_constant_cm3_per_molecule_and_s": {"ωB97M-V": [-42.4, -36.4, -32.4, -29.6], "PW6B95-D3(BJ)": [-41.5, -35.7, -31.9, -29.2], "PBE0-D3(BJ)": [-41.6, -35.7, -31.9, -29.2], "r²SCAN-D4": [-38.9, -33.6, -30.2, -27.7], "range": [3.5, 2.8, 2.2, 1.9]}, "ωB97M-V_log10_chance_per_collision": [-32.9, -26.9, -23.0, -20.3], "ωB97M-V_limited_at_300_°C_by": "a saddle", "ωB97M-V_tunnelling_factor_at_the_highest_saddle": [1.1, 1.1, 1.0, 1.0]}, "run_times": ["search over shapes, conformers and spins, with the learned potential OrbMol-v2, 4 runs (8 to 21 atoms): 20 to 160 s each on 4 vCPUs (AMD EPYC).", "ωB97X-D3(BJ) relaxations and vibrations, and single points in four functionals, in PySCF, 2 runs (18 to 21 atoms): 1,878 to 2,029 s each on 8 vCPUs (AMD EPYC).", "ωB97X-D3(BJ) relaxations and vibrations, and single points in four functionals, in PySCF, 2 runs (8 to 11 atoms): 142 to 154 s each on 4 vCPUs (AMD EPYC).", "search for a reaction's path, with the learned potential OrbMol-v2, 2 runs (29 atoms): 940 to 2,142 s each on 16 vCPUs (AMD EPYC, Intel Xeon).", "ωB97X-D3(BJ) saddle search and vibrations, and single points in four functionals, in PySCF (29 atoms): 3,867 s on 16 vCPUs (AMD EPYC).", "ωB97X-D3(BJ) relaxation of a complex, its vibrations, and single points in four functionals, in PySCF (29 atoms): 5,219 s on 16 vCPUs (AMD EPYC)."]}